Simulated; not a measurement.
{"formula": "Ti3Pd2Si3", "space_group": "Cmcm", "property": "plasma frequency and Fermi velocity", "method": {"name": "r²SCAN", "program": "The DFT code and BoltzTraP2 26.3.1", "known_error": "In our tests on 28 metals, its plasma frequencies missed the measured ones by 13% in the median and were mostly too high, most of all in the magnets Fe and FeSn, at 1.7 and 2.6 times the measured."}, "notes": ["BoltzTraP2 interpolated the bands from 420 irreducible k-points. The sums over the Fermi surface are at 300 K, without spin–orbit coupling. The plasma frequency is Drude's, unscreened. All electrons are taken to have one mean free path λ, which isn't calculated. Correlations that make electrons heavier are left out."], "structure": {"cell": {"a": 3.761, "b": 10.182, "c": 12.52}, "sites": [["Ti", "4c", 0, 0.1347, 0.25], ["Ti", "8f", 0, 0.4406, 0.1221], ["Pd", "8f", 0, 0.2734, 0.5887], ["Si", "4c", 0, 0.8581, 0.25], ["Si", "8f", 0, 0.0982, 0.0437]], "relaxed_in": "r²SCAN", "starting_structure": "a guess, made by putting other elements into a known structure and scaling its cell"}, "values": {"plasma_frequency_eV": 2.68, "rms_fermi_velocity_1e5_m_per_s": 2.6, "resistivity_times_mean_free_path_1e-16_ohm_m2": 19.3, "lowest_plasma_frequency_eV": 2.26, "highest_plasma_frequency_eV": 3.23, "resistivity_times_mean_free_path_along_best_axis_1e-16_ohm_m2": 14.3, "resistivity_times_mean_free_path_along_worst_axis_1e-16_ohm_m2": 25.1}, "ground_state": {"method": "r²SCAN", "program": "dft", "energy_above_hull_meV_per_atom": 67, "magnetic_order": "none"}, "notes_on_the_results": {"notes": ["The plasma frequency is 3.23 eV along b, 2.44 along c and 2.26 along a, with a root mean square of 2.68. On their own k-mesh, these sums have 0.61 states per eV and atom at the Fermi level.", "The resistivity times λ is 14.3 × 10⁻¹⁶ Ω m² along b, 21.8 along c and 25.1 along a, with a harmonic mean of 19.3."]}, "run_times": {"this_property": ["r²SCAN single point with band energies, 5 runs (16 atoms, 192 k-points): from 10 s (bands at 68 k-points) to 36 s (bands at 320 k-points) on 16 vCPUs, summing to 1.9 min.", "BoltzTraP2, band interpolation and Boltzmann transport, 3 runs (16 atoms, 8 bands): from 3 s (68 irreducible k-points) to 5 s (420 irreducible k-points) on 4 vCPUs (AMD EPYC), summing to 11 s.", "Together these used 31 vCPU-minutes."]}}